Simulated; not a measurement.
{"material": "amorphous Si₅₅Al₃₇Ti₈ oxide", "family": "silicate, aluminate and oxynitride glasses", "design": {"Al": 37, "Mg": 0, "Sr": 0, "La": 0, "Y": 0, "Sc": 0, "Ta": 0, "Ti": 8, "nitrogen": 0}, "nominal_atomic_percent": {"Si": 19.54, "Al": 13.14, "Ti": 2.84, "O": 64.48}, "method": "One small cell of this glass, which a learned potential quenched from the melt. r²SCAN in the DFT code relaxed the atoms without spin, in a cell whose volume the potential had set, and HSE06 was run on the result. A gap lies between a cell's highest filled and lowest empty levels at Γ, so tail and defect states count. The formation energy is from the elements' crystals and O₂ and N₂ molecules, with no correction. The quench is many orders of magnitude faster than any real melt's, and the glass has no hydrogen or pores, so a deposited film may be denser or lighter. This composition may crystallise or unmix when it is really melted.", "check_against_measurements": "None of these values has been checked against measurements.", "atoms_in_the_cell": {"Al": 10, "O": 49, "Si": 15, "Ti": 2}, "shows_crystalline_order": false, "formation_energy_ev_per_atom": -2.999, "r2scan_gap_ev": 4.24, "hse06_gap_ev": 5.568, "relaxation": {"converged": true, "steps": 6, "energy_change_ev": -0.116, "largest_force_left_ev_per_angstrom": 0.045}, "structure_from_the_learned_potential": {"cubic_cell_side_angstrom": 10.197, "positions_angstrom": {"Al": [[8.677, 0.463, 1.725], [1.915, 5.982, 1.9], [6.722, 7.482, 2.876], [9.808, 4.812, 7.129], [4.521, 5.482, 1.145], [3.885, 7.889, 3.361], [8.879, 6.865, 5.387], [8.62, 9.337, 4.191], [3.104, 1.667, 3.617], [2.356, 4.308, 7.043]], "O": [[7.586, 7.744, 4.425], [9.116, 2.089, 1.485], [8.613, 0.229, 5.495], [8.487, 9.775, 0.279], [2.26, 10.191, 10.053], [8.46, 5.115, 5.623], [4.326, 7.393, 4.934], [5.542, 3.719, 1.448], [0.925, 4.358, 5.877], [6.075, 1.055, 1.279], [9.019, 7.362, 9.453], [9.788, 9.829, 2.84], [8.146, 4.433, 1.981], [7.417, 0.072, 3.075], [8.092, 1.305, 7.858], [2.692, 4.901, 0.604], [6.575, 2.762, 9.377], [2.908, 2.685, 7.168], [3.839, 8.236, 9.416], [6.789, 3.253, 6.675], [3.587, 6.593, 2.17], [7.836, 7.658, 1.608], [6.71, 3.734, 4.032], [2.476, 8.86, 3.315], [1.291, 8.056, 8.653], [10.182, 3.492, 3.45], [5.989, 5.871, 2.526], [3.432, 5.564, 6.687], [1.643, 2.531, 9.906], [9.988, 7.964, 4.564], [5.896, 5.53, 5.68], [5.39, 8.772, 2.72], [2.868, 9.865, 7.545], [4.122, 2.017, 10.103], [8.776, 3.884, 8.161], [0.874, 7.33, 1.571], [6.51, 8.268, 9.554], [0.378, 1.202, 7.054], [9.304, 9.14, 7.579], [2.554, 1.482, 1.989], [2.627, 3.322, 4.068], [1.199, 4.671, 8.441], [1.436, 5.591, 3.531], [0.273, 4.401, 0.903], [4.784, 1.062, 3.574], [2.34, 0.824, 4.935], [5.18, 6.03, 9.869], [9.74, 6.653, 7.047], [5.274, 7.277, 7.452]], "Si": [[9.942, 7.833, 8.233], [6.665, 4.378, 2.558], [1.275, 4.157, 4.219], [2.653, 1.464, 0.413], [2.558, 9.07, 8.912], [5.212, 7.425, 9.062], [4.658, 6.456, 6.183], [1.447, 4.113, 9.985], [9.512, 3.546, 1.96], [5.607, 2.347, 0.387], [5.813, 0.234, 2.705], [6.958, 4.364, 5.536], [9.142, 0.446, 6.981], [7.572, 2.816, 8.062], [7.957, 8.273, 0.126]], "Ti": [[0.801, 8.415, 2.99], [2.171, 1.118, 6.655]]}}, "structure_relaxed_by_dft": {"cubic_cell_side_angstrom": 10.197, "positions_angstrom": {"Al": [[8.693, 0.456, 1.713], [1.904, 6.011, 1.898], [6.717, 7.495, 2.895], [9.83, 4.811, 7.143], [4.502, 5.484, 1.123], [3.88, 7.901, 3.361], [8.875, 6.885, 5.405], [8.628, 9.362, 4.194], [3.095, 1.661, 3.635], [2.378, 4.276, 7.015]], "O": [[7.587, 7.762, 4.431], [9.115, 2.093, 1.461], [8.624, 0.271, 5.486], [8.454, 9.777, 0.269], [2.282, 10.195, 10.045], [8.452, 5.129, 5.617], [4.355, 7.373, 4.911], [5.534, 3.73, 1.45], [0.919, 4.351, 5.87], [6.083, 1.069, 1.279], [8.999, 7.374, 9.466], [9.796, 9.819, 2.833], [8.141, 4.44, 1.966], [7.417, 0.073, 3.063], [8.096, 1.279, 7.872], [2.669, 4.908, 0.611], [6.605, 2.772, 9.379], [2.92, 2.664, 7.13], [3.817, 8.198, 9.443], [6.819, 3.227, 6.669], [3.584, 6.602, 2.155], [7.811, 7.651, 1.611], [6.723, 3.736, 4.025], [2.469, 8.864, 3.316], [1.275, 8.071, 8.689], [10.191, 3.498, 3.427], [5.982, 5.876, 2.539], [3.407, 5.58, 6.682], [1.651, 2.525, 9.905], [9.988, 7.982, 4.603], [5.878, 5.495, 5.71], [5.386, 8.781, 2.718], [2.897, 9.807, 7.519], [4.129, 2.038, 10.091], [8.805, 3.859, 8.157], [0.85, 7.356, 1.617], [6.484, 8.255, 9.565], [0.395, 1.185, 7.075], [9.286, 9.13, 7.558], [2.563, 1.498, 1.988], [2.638, 3.335, 4.057], [1.216, 4.659, 8.433], [1.437, 5.619, 3.534], [0.271, 4.401, 0.896], [4.785, 1.069, 3.57], [2.313, 0.827, 4.943], [5.168, 6.002, 9.843], [9.733, 6.649, 7.073], [5.269, 7.277, 7.451]], "Si": [[9.937, 7.849, 8.251], [6.663, 4.397, 2.554], [1.28, 4.166, 4.205], [2.666, 1.463, 0.413], [2.568, 9.068, 8.901], [5.193, 7.416, 9.061], [4.654, 6.455, 6.188], [1.443, 4.103, 9.98], [9.51, 3.545, 1.948], [5.618, 2.344, 0.382], [5.821, 0.25, 2.709], [6.958, 4.355, 5.533], [9.162, 0.448, 6.974], [7.598, 2.793, 8.054], [7.927, 8.268, 0.13]], "Ti": [[0.799, 8.412, 3.035], [2.181, 1.087, 6.665]]}}, "run_times": ["a learned potential's quench at 7 K/ps in LAMMPS, 4 melts to a run, 4 runs (397 to 402 atoms): 3,789 to 4,974 s each on 4 vCPUs (AMD EPYC).", "a learned potential's quench of 6 small cells in LAMMPS (79 atoms): 190 s on 4 vCPUs (AMD EPYC).", "r²SCAN relaxation, 6 runs (76 to 79 atoms): 24 to 47 s each on 16 vCPUs (AMD EPYC, Intel Xeon).", "r²SCAN single point, 6 runs (76 to 79 atoms): 6 to 28 s each on 16 vCPUs (AMD EPYC, Intel Xeon).", "HSE06 single point, 6 runs (76 to 79 atoms): 12 to 26 s each on 16 vCPUs (AMD EPYC, Intel Xeon)."]}